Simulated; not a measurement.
{"material": "amorphous Si₈₂Sr₁₂Mg₆ oxide", "family": "silicate, aluminate and oxynitride glasses", "design": {"Al": 0, "Mg": 6, "Sr": 12, "La": 0, "Y": 0, "Sc": 0, "Ta": 0, "Ti": 0, "nitrogen": 0}, "nominal_atomic_percent": {"Si": 29.08, "Sr": 4.25, "Mg": 2.13, "O": 64.54}, "method": "One small cell of this glass, which a learned potential quenched from the melt. r²SCAN in the DFT code relaxed the atoms without spin, in a cell whose volume the potential had set, and HSE06 was run on the result. A gap lies between a cell's highest filled and lowest empty levels at Γ, so tail and defect states count. The formation energy is from the elements' crystals and O₂ and N₂ molecules, with no correction. The quench is many orders of magnitude faster than any real melt's, and the glass has no hydrogen or pores, so a deposited film may be denser or lighter. This composition may crystallise or unmix when it is really melted.", "check_against_measurements": "None of these values has been checked against measurements.", "atoms_in_the_cell": {"Mg": 2, "O": 51, "Si": 23, "Sr": 3}, "shows_crystalline_order": false, "formation_energy_ev_per_atom": -2.968, "r2scan_gap_ev": 4.543, "hse06_gap_ev": 5.611, "relaxation": {"converged": true, "steps": 8, "energy_change_ev": -0.088, "largest_force_left_ev_per_angstrom": 0.061}, "structure_from_the_learned_potential": {"cubic_cell_side_angstrom": 10.575, "positions_angstrom": {"Mg": [[6.937, 7.192, 4.443], [4.458, 6.953, 9.211]], "O": [[2.135, 10.368, 8.381], [8.309, 2.205, 10.375], [4.138, 3.661, 6.876], [8.65, 0.432, 5.416], [7.635, 7.333, 6.23], [0.651, 0.299, 4.837], [5.754, 8.121, 3.216], [0.986, 6.123, 6.878], [6.276, 3.83, 0.422], [6.726, 2.737, 3.895], [10.355, 9.969, 9.588], [9.443, 10.265, 3.04], [6.888, 8.917, 0.999], [2.359, 9.756, 3.067], [8.583, 7.694, 3.441], [2.84, 7.876, 7.857], [0.359, 8.806, 7.336], [1.893, 3.205, 7.965], [3.554, 4.134, 4.248], [4.307, 1.76, 3.485], [6.294, 0.258, 2.696], [10.455, 3.415, 1.592], [3.147, 5.513, 8.438], [7.052, 9.734, 7.177], [7.586, 4.015, 8.584], [2.002, 10.468, 0.486], [0.727, 1.723, 9.653], [0.391, 7.515, 9.673], [2.41, 9.329, 5.767], [3.548, 6.102, 5.97], [7.412, 1.761, 7.241], [0.355, 4.62, 3.963], [8.619, 4.851, 0.317], [6.003, 0.664, 5.283], [1.856, 2.576, 3.004], [2.191, 7.957, 1.061], [4.336, 9.53, 1.4], [0.442, 8.383, 4.092], [9.828, 2.884, 7.658], [0.386, 5.944, 1.13], [3.935, 3.674, 1.671], [8.123, 3.928, 5.918], [9.849, 2.2, 3.747], [0.274, 4.29, 9.687], [6.032, 7.583, 8.415], [10.225, 8.442, 1.476], [4.732, 5.833, 0.21], [4.046, 3.446, 9.628], [5.78, 4.874, 5.331], [7.552, 5.334, 3.673], [8.612, 8.197, 8.571]], "Si": [[7.081, 4.157, 4.639], [5.832, 1.358, 3.822], [2.747, 9.439, 1.521], [4.694, 4.239, 0.35], [1.532, 9.585, 4.429], [0.477, 3.021, 8.719], [7.258, 8.137, 7.572], [7.27, 0.459, 6.287], [3.389, 3.039, 3.069], [5.807, 9.313, 2.126], [4.217, 4.674, 5.592], [9.766, 0.718, 4.306], [0.371, 3.288, 3.153], [3.315, 3.874, 8.26], [7.684, 3.626, 10.193], [9.763, 8.64, 3.039], [8.239, 3.147, 7.366], [2.476, 6.382, 7.176], [1.963, 9.151, 7.314], [10.147, 8.56, 8.741], [0.695, 7.447, 0.689], [1.224, 0.211, 9.679], [10.234, 4.608, 0.566]], "Sr": [[8.466, 0.096, 0.672], [9.831, 6.125, 5.303], [7.007, 6.485, 1.425]]}}, "structure_relaxed_by_dft": {"cubic_cell_side_angstrom": 10.575, "positions_angstrom": {"Mg": [[6.952, 7.211, 4.49], [4.512, 6.907, 9.186]], "O": [[2.172, 10.36, 8.377], [8.352, 2.219, 10.34], [4.131, 3.656, 6.886], [8.595, 0.475, 5.372], [7.692, 7.334, 6.256], [0.61, 0.321, 4.846], [5.767, 8.126, 3.256], [0.975, 6.157, 6.869], [6.267, 3.779, 0.381], [6.691, 2.733, 3.92], [10.385, 9.989, 9.591], [9.416, 10.248, 3.032], [6.879, 8.938, 1.029], [2.333, 9.829, 3.067], [8.586, 7.666, 3.447], [2.879, 7.881, 7.812], [0.383, 8.811, 7.352], [1.871, 3.244, 7.927], [3.546, 4.093, 4.253], [4.286, 1.72, 3.48], [6.296, 0.252, 2.742], [10.472, 3.412, 1.558], [3.149, 5.526, 8.424], [7.083, 9.737, 7.177], [7.593, 4.028, 8.576], [2.032, 10.476, 0.474], [0.776, 1.737, 9.629], [0.419, 7.531, 9.69], [2.396, 9.342, 5.746], [3.528, 6.076, 5.952], [7.406, 1.757, 7.275], [0.379, 4.599, 3.94], [8.599, 4.849, 0.324], [5.959, 0.66, 5.321], [1.857, 2.554, 2.968], [2.163, 7.966, 1.114], [4.333, 9.512, 1.443], [0.437, 8.403, 4.076], [9.825, 2.874, 7.65], [0.357, 5.938, 1.136], [3.96, 3.661, 1.678], [8.13, 3.9, 5.916], [9.838, 2.196, 3.685], [0.246, 4.294, 9.666], [6.067, 7.603, 8.432], [10.183, 8.421, 1.475], [4.749, 5.822, 0.207], [4.008, 3.444, 9.629], [5.778, 4.867, 5.357], [7.572, 5.32, 3.708], [8.638, 8.216, 8.6]], "Si": [[7.068, 4.15, 4.659], [5.811, 1.348, 3.855], [2.742, 9.451, 1.541], [4.696, 4.222, 0.341], [1.498, 9.618, 4.425], [0.472, 3.031, 8.7], [7.29, 8.141, 7.582], [7.25, 0.478, 6.296], [3.394, 3.015, 3.062], [5.817, 9.31, 2.173], [4.209, 4.652, 5.591], [9.728, 0.729, 4.271], [0.383, 3.282, 3.118], [3.305, 3.888, 8.255], [7.685, 3.62, 10.176], [9.742, 8.63, 3.042], [8.233, 3.141, 7.37], [2.472, 6.386, 7.158], [1.979, 9.152, 7.3], [10.173, 8.572, 8.752], [0.677, 7.447, 0.712], [1.256, 0.222, 9.667], [10.213, 4.606, 0.549]], "Sr": [[8.453, 0.11, 0.641], [9.829, 6.076, 5.271], [7.031, 6.512, 1.479]]}}, "run_times": ["a learned potential's quench at 7 K/ps in LAMMPS, 4 melts to a run, 4 runs (400 to 401 atoms): 2,889 to 4,372 s each on 4 vCPUs (AMD EPYC, Intel Xeon).", "a learned potential's quench of 6 small cells in LAMMPS (79 atoms): 186 s on 4 vCPUs (Intel Xeon).", "r²SCAN relaxation, 6 runs (79 atoms): 33 to 60 s each on 16 vCPUs (AMD EPYC).", "r²SCAN single point, 6 runs (79 atoms): 9 to 12 s each on 16 vCPUs (AMD EPYC, Intel Xeon).", "HSE06 single point, 6 runs (79 atoms): 16 to 25 s each on 16 vCPUs (AMD EPYC)."]}